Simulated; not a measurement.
{"formula": "HfTi2Se", "space_group": "Cmcm", "property": "plasma frequency and Fermi velocity", "method": {"name": "r²SCAN", "program": "The DFT code and BoltzTraP2 26.3.1", "known_error": "In our tests on 28 metals, its plasma frequencies missed the measured ones by 13% in the median and were mostly too high, most of all in the magnets Fe and FeSn, at 1.7 and 2.6 times the measured."}, "notes": ["BoltzTraP2 interpolated the bands from 684 irreducible k-points. The sums over the Fermi surface are at 300 K, without spin–orbit coupling. The plasma frequency is Drude's, unscreened. All electrons are taken to have one mean free path λ, which isn't calculated. Correlations that make electrons heavier are left out."], "structure": {"cell": {"a": 3.528, "b": 9.822, "c": 8.025}, "sites": [["Hf", "4c", 0, 0.051, 0.25], ["Ti", "8f", 0, 0.3607, 0.0423], ["Se", "4c", 0, 0.7677, 0.25]], "relaxed_in": "r²SCAN", "starting_structure": "a guess, made by putting other elements into another crystal's structure, and relaxing or resizing it with learned potentials"}, "values": {"plasma_frequency_eV": 2.41, "rms_fermi_velocity_1e5_m_per_s": 2.6, "resistivity_times_mean_free_path_1e-16_ohm_m2": 24.1, "lowest_plasma_frequency_eV": 2.27, "highest_plasma_frequency_eV": 2.57, "resistivity_times_mean_free_path_along_best_axis_1e-16_ohm_m2": 23.4, "resistivity_times_mean_free_path_along_worst_axis_1e-16_ohm_m2": 25.4}, "ground_state": {"method": "r²SCAN", "program": "dft", "energy_above_hull_meV_per_atom": 0, "magnetic_order": "none"}, "notes_on_the_results": {"notes": ["The plasma frequency is 2.57 eV along c, 2.37 along a and 2.27 along b, with a root mean square of 2.41. On their own k-mesh, these sums have 0.57 states per eV and atom at the Fermi level.", "The resistivity times λ is 23.4 × 10⁻¹⁶ Ω m² along c, 23.5 along a and 25.4 along b, with a harmonic mean of 24.1."]}, "run_times": {"this_property": ["r²SCAN single point with band energies (8 atoms, 324 k-points, bands at 120 k-points): 25 s on 4 vCPUs (AMD EPYC).", "r²SCAN single point with band energies, 4 runs (8 atoms, 324 k-points): from 11 s (bands at 264 k-points) to 17 s (bands at 684 k-points) on 16 vCPUs (AMD EPYC), summing to 54 s.", "BoltzTraP2, band interpolation and Boltzmann transport, 3 runs (8 atoms, 6 bands): from 3 s (120 irreducible k-points) to 5 s (684 irreducible k-points) on 4 vCPUs (AMD EPYC), summing to 12 s.", "Together these used 17 vCPU-minutes."]}}